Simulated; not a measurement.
{"formula": "Ta5Te8", "space_group": "C2/m", "property": "orbital make-up of the electronic states", "method": {"name": "r²SCAN+rVV10, with Löwdin's projections of the states", "program": "our DFT code", "known_error": "In our tests on 61 crystals, our DFT code and VASP agreed within 0.05 eV on a centre and 1 point on a share nine times in ten, but another choice of orbitals often changes a share by 10 to 60% of itself, and typically moves a centre by 0.1 eV, or by 0.3 for an early metal's d and 0.7 for a metal's p."}, "notes": ["Our DFT code projects the states on free atoms' orbitals, made orthogonal by Löwdin's method, and our own script averages over energy, so counts and shares are approximate.", "A shell's centre is the mean energy of the middle 80% of its filled states, over all its element's atoms, and its marks are the means around their 10% and 90% points. Its count includes its share of the bonds, so a formally empty shell has one too.", "Energies are from the Fermi level, and states are counted down to −17 eV. A shell may have gaps between its marks, so its centre is a mean and needn't be a level. Weight in a distant band can pull a mark far out, and the centre too.", "Densities of states are of both spins, and are converged to about 5%, except beside narrow peaks and in dips. Those at the Fermi level are averaged over about 0.1 eV, so beside a steep edge they take in its tail.", "The rest of the states lies in shells that aren't named, such as most elements' outer s, or in no orbital, as between the atoms. Most metals' empty p shells aren't projected on, so their neighbours' counts and shares take in part of that weight.", "These states are calculated without spin–orbit coupling, which would split Ta 5d and Te 5p.", "The remaining notes are on the crystal's structure and ground state.", "The magnetic orders were compared without spin–orbit coupling, which is strong on Ta, and can change which is lowest.", "r²SCAN+rVV10 can give a metal moments that are too large, or that the real one lacks, and can choose the wrong order."], "caution": "The crystal's structure or ground state is in some doubt; see the notes after the results.", "values": {"filled_shells": {"Ta 5d": {"electrons_per_atom": 4.1, "centre_eV": -2.53, "lower_mark_eV": -7.0, "upper_mark_eV": -0.5}, "Te 5s": {"electrons_per_atom": 1.8, "centre_eV": -11.8, "lower_mark_eV": -12.8, "upper_mark_eV": -8.1}, "Te 5p": {"electrons_per_atom": 4.3, "centre_eV": -3.49, "lower_mark_eV": -5.7, "upper_mark_eV": -1.5}}, "states_at_the_fermi_level_per_eV_per_atom": 0.38, "mean_states_per_eV_per_atom_in_ranges_from_the_fermi_level": {"−1.5 to 0 eV": 0.55, "−0.3 to 0 eV": 0.4, "0 to 0.3 eV": 0.31, "0 to 1.5 eV": 0.49}, "shares_at_the_fermi_level_percent": {"Ta 5d": 74, "Te 5p": 20, "Te 5s": 1, "the rest": 5}, "states_at_the_fermi_level_per_eV_per_atom_of_its_element": {"Ta 5d": 0.73, "Te 5s": 0.005, "Te 5p": 0.12}}, "structure": {"cell": {"a": 13.019, "b": 7.769, "c": 9.18, "beta": 134.25}, "sites": [["Ta", "2a", 0, 0, 0], ["Ta", "4h", 0, 0.3131, 0.5], ["Ta", "4i", 0.2923, 0, 0.5072], ["Te", "4i", 0.0102, 0, 0.7024], ["Te", "4i", 0.4169, 0, 0.1799], ["Te", "8j", 0.2046, 0.2619, 0.2405]], "relaxed_in": "r²SCAN+rVV10", "starting_structure": "a guess, made by putting other elements into another crystal's structure, and relaxing or resizing it with learned potentials"}, "ground_state": {"method": "r²SCAN+rVV10", "program": "our DFT code", "energy_above_hull_meV_per_atom": 52, "magnetic_order": "ferromagnetic", "kind_of_order_is_decided_in_this_method": false}, "notes_on_the_results": {"notes": ["Within 1.5 eV of the Fermi level the density of states, per eV and atom and averaged over about 0.1 eV, is highest (0.81) at +0.55 eV. It stays above half of that from +0.38 to +0.72 eV. Within 1.5 eV of the Fermi level it is lowest (0.25) at +0.25 eV.", "The remaining notes are on the crystal's structure and ground state.", "The magnetic order is undecided, since the lowest states are too close to rank with confidence."]}, "run_times": {"this_property": ["Our DFT code, r²SCAN+rVV10 single point with density of states (13 atoms, 6×6×6 k-mesh, 11×11×11 k-mesh for the density of states, spin-polarised): 2.9 min on 16 vCPUs (AMD EPYC)."]}}